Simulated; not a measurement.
{"material": "P6₃/mmc Ta₂AlC(0001) on Fd-3m MgIn₂S₄(100)", "family": "metals on semiconductors and insulators", "design": {"substrate": "MgIn2S4", "film": "Ta2AlC", "fit": 1}, "method": "One abrupt interface between two stoichiometric slabs in vacuum, at 0 K, with the film strained to the substrate. Indices are on the axes of each space group's standard setting. Each crystal was relaxed beforehand in r²SCAN+rVV10 in VASP. The learned potential PET-MAD ranked its faces and endings, and with D3 chose the arrangement, and but for magnetic metals and some other magnets set the film's thinning and inner displacements and each slab's far face, which DFT holds as they are. r²SCAN+rVV10 in our DFT code (PAW, 480 eV, dipole correction) relaxed up to 6 Å on each side of the interface, and the same atoms of each slab alone, for up to three pairs of endings. The values are those of the pair with the highest work of separation less the cost of its two cuts, which is the potential's less what the bare slabs gain in DFT. A further search with PET-MAD and D3 then tried MgIn₂S₄(100) ending in a chessboard of its tetrahedral cations, which needs a doubled cell. Its best pair of endings was relaxed in the same way, with its next if that was within 0.5 J/m², unless the potential put them over 1.5 J/m² behind the first search's best. They're ranked against single points of the first search's leading pair on that build, whose relaxed bare film they use where they share it. In that ranking the cuts' costs are from the bare slabs' DFT energies, with the potential's allowance for one face of a slab having relaxed more than the other. Any lead of under 0.4 J/m² then counts as a tie. Band edges are those of the unstrained bulk crystals in HSE06, plus any spin–orbit shift, lined up by the atoms' potentials in each slab's middle, and followed to the interface along any field there. The spin–orbit shifts of MgIn₂S₄ are from r²SCAN in VASP.", "check_against_measurements": {"summary": "The barriers were compared with published measurements on 249 pairs, whatever face was measured and with a pair's two barriers related by its measured gap, and were 0.45 eV off for electrons and 0.53 for holes (root mean square), with the largest misses on wide gaps. Their differences between two substrates under one metal beat predicting none, though for electrons only narrowly without the gaps of over 5 eV, but those between two metals on one substrate didn't: they were 0.44 eV off against 0.38, though 70% of those measured at 0.2 eV or more had the right sign. The works were compared with those of 62 pairs, mostly from liquid drops on ceramics or glass and then raised by 28% (the median by which the solid metals' calculated surface energies exceed their liquids' measured surface tensions), and were 0.76 J/m² too high on average, most of all on nitrides, SiC and diamond, and their differences were worse than predicting none (1.04 against 0.54 J/m²). The dipole is unchecked. Where two metals' barriers were calculated to differ by 0.65 eV or more, the measured difference was typically a third of that, so a ranking of metals is the calculation's, and may not hold in real contacts. The 25 electron barriers that were calculated at 0.6 eV or less, with 1.5 eV or more for holes, were 0.5 eV too low on average. About a fifth of the library was added after this comparison: most of its magnets, ordered alloys and semimetals, every crystal of over 24 atoms, and those with Pr, Nd or a noble gas. Eleven electron barriers with those metals, seven of them Cr's, were then 0.77 eV off, or 0.43 without Cr on BN, which was 2.2 eV too low. Three more were stopped unfinished.", "properties": {"electron barrier": {"bar": "missed, with an error in a change of substrate of 0.63 eV, against a bar of 0.40 and 1.31 for predicting no change", "least_change_taken_as_resolved": "0.65 eV"}, "hole barrier": {"bar": "missed, with an error in a change of substrate of 0.80 eV, against a bar of 0.40 and 1.71 for predicting no change", "least_change_taken_as_resolved": "0.8 eV"}}, "failed": {"a barrier's change between two metals on one substrate": "an error of 0.44 eV, against a bar of 0.40 and 0.38 for predicting no change", "work of separation": "an error in a change of 1.04 J/m², against a bar of 0.45 and 0.54 for predicting no change"}}, "known_limit": "Against measurements of liquid metals on crystals with a gap, this method's works of separation did worse than predicting no change. They are those of ideal, clean faces, and can be many times the measured ones, above all on diamond, SiC and nitrides. Our DFT code often warns that a k-mesh, which is shifted off Γ, lacks the crystal's symmetry. For 107 bulk crystals with that warning, the HSE06 gaps were within 0.1 eV of VASP's. Its effect on the slabs is untested.", "warnings": ["Nothing tests how far the two crystals would react in time, or whether this interface could be grown. Other faces, endings or oxygen contents can give very different values."], "caution": "Some of these results are doubtful; see the notes after them.", "substrate": {"formula": "MgIn2S4", "space_group": "Fd-3m", "lattice_lengths_A": [10.764, 10.764, 10.764], "face": "(100)", "cells_in_the_ending": 2, "outer_planes_before_relaxing": "Mg, In₄S₈ at 1.3 Å, Mg₂ at 2.7 Å", "on_the_relaxed_bare_face": "each element's outermost atom lies at a depth of 0.0 Å for S, 0.3 Å for Mg and 0.5 Å for In", "hse06_gap_eV": 2.73, "r2scan_rvv10_gap_without_spin_orbit_coupling_eV": 2.17, "spin_orbit_coupling_included": true, "bare_ionisation_energy_eV": 6.88, "bare_electron_affinity_eV": 4.16}, "film": {"formula": "Ta2AlC", "space_group": "P6_3/mmc", "lattice_lengths_A": [3.068, 3.068, 13.912], "face": "(0001)", "cells_in_the_ending": 1, "outer_planes_before_relaxing": "Ta, C at 1.3 Å, Ta at 2.5 Å", "on_the_relaxed_bare_face": "each element's outermost atom lies at a depth of 0.0 Å for Ta, 1.2 Å for C and 4.8 Å for Al", "note": "The lattice lengths are the unstrained crystal's, and the bare levels the strained film's.", "bare_work_function_eV": 5.21}, "fit": "15 cells of Ta₂AlC(0001) on 2 of MgIn₂S₄(100), with [25-70] along [001], in 115.9 Å² and 218 atoms; the film is strained by −0.8% and −4.5% in the plane and +2.2% along its normal", "values": {"electron_barrier_eV": -0.06, "hole_barrier_eV": 2.79, "work_of_separation_J_per_m2": 2.83, "shortest_distance_across_A": 2.43, "interface_dipole_eV": 1.12}, "standard_errors": {"electron_barrier_eV": 0.2, "hole_barrier_eV": 0.2, "interface_dipole_eV": 0.2}, "definitions": {"electron_barrier_eV": "The substrate's conduction edge less the Fermi level.", "hole_barrier_eV": "The Fermi level less the substrate's valence edge.", "work_of_separation_J_per_m2": "The energy to part the interface into two relaxed slabs, with the film still strained.", "shortest_distance_across_A": "The shortest distance between an atom of the substrate and one of the film.", "interface_dipole_eV": "How far joining raises the film's levels against the substrate's, from where a common vacuum level puts them.", "standard_errors": "Rough allowances for tied endings, a field in a slab, charge in r²SCAN's bands or a semimetal's gap on the k-mesh. They aren't statistical, and leave out the method's own error."}, "search": ["the learned potential PET-MAD, with D3's dispersion, relaxed 64 placings of 2 pairs of endings in its first search and 32 more in its further one, and has a work of separation of 3.13 J/m² for the reported placing", "MgIn₂S₄(100) is made neutral by a partly filled outer plane, and ends, before relaxing and in 2 cells of its face, in Mg, In₄S₈ at 1.3 Å, Mg₂ at 2.7 Å", "Ta₂AlC ends, before relaxing and in one cell of its face, in Ta, C at 1.3 Å, Ta at 2.5 Å"], "other_endings": ["in the same functional, on the earlier build, with MgIn₂S₄ ending in InS₂, Mg at 1.4 Å, In₂S₄ at 2.8 Å (the cut goes through a plane of In₂S₄, and leaves it partly filled, with InS₂) (in 1 cell of its face), which ranks 0.43 J/m² behind: electron barrier 0.98 eV, hole barrier 1.75 eV, dipole −0.55 eV and work of separation 2.78 J/m², with a bare ionisation energy of 7.52 eV for MgIn₂S₄ and Ta–S nearest across (its joined cell's furthest atom, of In, moved 2.16 Å; less sure, for a rearranged joined cell and the start of a reaction or of mixing)", "in the same functional, on the earlier build, with MgIn₂S₄ ending in InS₂, Mg at 1.4 Å, In₂S₄ at 2.8 Å (the cut goes through a plane of In₂S₄, and leaves it partly filled, with InS₂) (in 1 cell of its face) and Ta₂AlC ending in Al, Ta at 2.2 Å, which ranks 1.90 J/m² behind: electron barrier 0.28 eV, hole barrier 2.45 eV, dipole −0.75 eV and work of separation 1.41 J/m², with a bare ionisation energy of 7.52 eV for MgIn₂S₄, a bare work function of 4.32 eV for Ta₂AlC and Al–S nearest across (its joined cell's furthest atom, of In, moved 2.12 Å; less sure, for a rearranged joined cell and the start of a reaction or of mixing)", "in the potential alone with Ta₂AlC ending in Al, Ta at 2.2 Å, from a further search, which ranks 1.90 J/m² behind there; it didn't go on to DFT"], "bonding": "shortest distance across 2.43 Å (Ta–S, the film's atom first); contacts within 1.17 times their covalent radii and 0.7 Å of both atoms' shortest: Ta–S 20.7 per nm² at 2.43–2.68 Å, Ta–In 9.5 per nm² at 2.83–3.15 Å, Ta–Mg 1.7 per nm² at 2.86–2.99 Å", "structure": {"cell_A": [[7.612, 7.612, 0.0], [-7.612, 7.612, 0.0], [0.0, 0.0, 44.8]], "symbols": "Mg S S S S In In In In S S S S Mg Mg S S S S In In In In S S S S Mg Mg S S S S In In In In S S S S Mg Mg S S S S In In In In S S S S Mg Mg S S S S In In In In S S S S Mg Mg S S S S In In In In S S S S Mg Mg S S S S In In In In S S S S Mg Al Ta C Ta Al Ta C Ta Al Ta C Ta Al Ta C Ta Al Ta C Ta Al Ta C Ta Al Ta C Ta Al Ta C Ta Al Ta C Ta Al Ta C Ta Al Ta C Ta Al Ta C Ta Al Ta C Ta Al Ta C Ta Al Ta C Ta Al Ta C Ta Al Ta C Ta Al Ta C Ta Al Ta C Ta Al Ta C Ta Al Ta C Ta Al Ta C Ta Al Ta C Ta Al Ta C Ta Al Ta C Ta Al Ta C Ta Al Ta C Ta Al Ta C Ta Al Ta C Ta Al Ta C Ta", "substrate_atoms": 98, "positions_from_the_learned_potential_A": [[-2.39, 3.82, 7.41], [-0.03, 9.23, 7.11], [-0.03, 13.6, 7.11], [-0.22, 1.94, 7.17], [-0.24, 5.66, 7.17], [5.69, 7.64, 7.61], [1.66, 7.45, 7.62], [-1.93, 7.58, 7.61], [-5.95, 7.76, 7.62], [-3.82, 5.8, 7.42], [3.81, 9.44, 7.42], [3.69, 5.95, 7.4], [-3.92, 9.28, 7.4], [0.02, 11.42, 8.46], [0.21, 3.8, 8.73], [1.99, 7.58, 10.12], [-2.05, 7.59, 10.14], [-5.62, 7.64, 10.12], [5.56, 7.64, 10.14], [3.74, 9.52, 10.02], [3.86, 5.69, 9.99], [-3.75, 9.53, 10.0], [-3.88, 5.71, 10.03], [-1.95, 11.42, 10.05], [1.97, 11.42, 10.1], [-1.99, 3.81, 10.02], [2.09, 3.81, 10.16], [-0.02, 7.62, 11.46], [7.59, 7.61, 11.46], [-3.81, 5.61, 12.67], [-3.81, 9.62, 12.67], [3.81, 5.61, 12.67], [3.81, 9.62, 12.67], [1.9, 3.81, 12.74], [-1.9, 3.81, 12.74], [1.9, 11.42, 12.74], [-1.9, 11.42, 12.74], [-0.0, 9.62, 12.81], [-0.0, 5.61, 12.81], [-0.0, 2.01, 12.81], [-0.0, 13.22, 12.81], [-3.81, 7.61, 14.09], [3.81, 7.61, 14.09], [-1.8, 3.81, 15.36], [1.8, 11.42, 15.36], [-1.8, 11.42, 15.36], [1.8, 3.81, 15.36], [0.0, 5.71, 15.43], [0.0, 1.9, 15.43], [-0.0, 13.32, 15.43], [-0.0, 9.51, 15.43], [-5.81, 7.61, 15.5], [-1.8, 7.61, 15.5], [1.8, 7.61, 15.5], [5.81, 7.61, 15.5], [3.81, 11.42, 16.78], [3.81, 3.81, 16.78], [0.0, 9.41, 18.05], [0.0, 13.42, 18.05], [0.0, 1.8, 18.05], [0.0, 5.81, 18.05], [5.71, 7.61, 18.12], [1.9, 7.61, 18.12], [-1.9, 7.61, 18.12], [-5.71, 7.61, 18.12], [-3.81, 5.81, 18.19], [3.81, 9.41, 18.19], [3.81, 5.81, 18.19], [-3.81, 9.41, 18.19], [-0.0, 11.41, 19.41], [0.06, 3.81, 19.43], [1.94, 7.5, 20.73], [-2.01, 7.59, 20.77], [-5.48, 7.8, 20.97], [5.66, 7.53, 20.76], [3.81, 9.44, 20.87], [3.78, 5.75, 20.76], [-3.62, 9.6, 20.71], [-3.82, 5.62, 20.73], [-1.97, 11.49, 21.06], [1.55, 12.04, 21.14], [-1.91, 3.86, 20.91], [2.07, 3.78, 20.97], [-0.01, 7.55, 22.14], [0.13, 14.14, 21.8], [-3.11, 5.86, 23.83], [-3.12, 9.36, 23.84], [3.21, 5.7, 23.9], [4.61, 8.35, 23.93], [1.53, 3.29, 23.34], [-1.45, 3.18, 23.28], [2.76, 10.55, 23.22], [-1.53, 12.23, 23.46], [0.12, 9.31, 23.87], [0.03, 5.85, 23.89], [0.02, 0.62, 23.94], [1.43, 13.31, 24.01], [-4.82, 7.69, 23.29], [-0.01, 4.13, 37.69], [-0.01, 2.43, 35.44], [1.52, 3.27, 34.16], [-0.01, 4.1, 32.86], [-0.01, 2.39, 30.6], [-0.01, 4.11, 28.32], [1.51, 3.29, 27.03], [0.01, 2.45, 25.69], [-1.53, 6.67, 37.69], [-1.53, 4.97, 35.44], [-0.01, 5.8, 34.16], [-1.53, 6.64, 32.86], [-1.53, 4.92, 30.6], [-1.52, 6.64, 28.3], [-0.01, 5.81, 27.01], [-1.54, 5.02, 25.67], [-3.05, 9.21, 37.69], [-3.05, 7.51, 35.44], [-1.53, 8.34, 34.16], [-3.05, 9.17, 32.86], [-3.05, 7.46, 30.6], [-3.03, 9.18, 28.33], [-1.52, 8.36, 26.99], [-3.07, 7.54, 25.71], [-1.53, 1.6, 37.69], [6.08, 7.51, 35.44], [-0.01, 0.73, 34.16], [-1.53, 1.56, 32.86], [6.08, 7.46, 30.6], [-1.53, 1.58, 28.33], [-0.02, 0.75, 27.07], [6.1, 7.52, 25.72], [-3.05, 4.13, 37.69], [4.56, 10.04, 35.44], [-1.53, 3.27, 34.16], [-3.05, 4.1, 32.86], [4.56, 10.0, 30.6], [-3.04, 4.12, 28.33], [-1.51, 3.29, 27.0], [4.56, 10.05, 25.76], [-4.58, 6.67, 37.69], [-4.58, 4.97, 35.44], [-3.05, 5.8, 34.16], [-4.57, 6.64, 32.86], [-4.57, 4.92, 30.6], [-4.55, 6.64, 28.34], [-3.05, 5.81, 27.01], [-4.57, 4.96, 25.67], [1.51, 1.6, 37.69], [-6.1, 7.51, 35.44], [-4.57, 8.34, 34.16], [1.52, 1.56, 32.86], [-6.1, 7.46, 30.6], [1.52, 1.58, 28.34], [-4.57, 8.35, 27.05], [-6.14, 7.49, 25.8], [4.56, 6.67, 37.69], [4.56, 4.97, 35.44], [-1.53, 13.41, 34.16], [4.56, 6.64, 32.86], [4.56, 4.92, 30.6], [4.56, 6.65, 28.36], [-1.53, 13.44, 27.1], [4.56, 5.0, 25.85], [3.04, 9.21, 37.69], [3.04, 7.51, 35.44], [4.56, 8.34, 34.16], [3.04, 9.17, 32.86], [3.04, 7.46, 30.6], [3.04, 9.17, 28.33], [4.57, 8.35, 27.04], [3.1, 7.51, 25.68], [1.51, 11.74, 37.69], [1.51, 10.04, 35.44], [3.04, 10.88, 34.16], [1.52, 11.71, 32.86], [1.52, 10.0, 30.6], [1.53, 11.71, 28.36], [3.06, 10.89, 27.06], [1.52, 10.04, 25.82], [-0.01, 14.28, 37.69], [-0.01, 12.58, 35.44], [1.52, 13.41, 34.16], [-0.01, 14.25, 32.86], [-0.01, 12.53, 30.6], [-0.0, 14.26, 28.37], [1.54, 13.41, 27.09], [-0.01, 12.61, 25.85], [1.51, 6.67, 37.69], [1.51, 4.97, 35.44], [3.04, 5.8, 34.16], [1.52, 6.64, 32.86], [1.52, 4.92, 30.6], [1.51, 6.64, 28.33], [3.03, 5.82, 27.06], [1.55, 5.01, 25.7], [-0.01, 9.21, 37.69], [-0.01, 7.51, 35.44], [1.52, 8.34, 34.16], [-0.01, 9.17, 32.86], [-0.01, 7.46, 30.6], [-0.02, 9.18, 28.33], [1.53, 8.34, 27.03], [0.02, 7.54, 25.72], [-1.53, 11.74, 37.69], [-1.53, 10.04, 35.44], [-0.01, 10.88, 34.16], [-1.53, 11.71, 32.86], [-1.53, 10.0, 30.6], [-1.53, 11.69, 28.35], [0.0, 10.88, 27.06], [-1.52, 10.05, 25.63], [3.04, 4.13, 37.69], [-4.58, 10.04, 35.44], [-3.05, 10.88, 34.16], [3.04, 4.1, 32.86], [-4.57, 10.0, 30.6], [3.03, 4.1, 28.35], [-3.06, 10.88, 27.04], [-4.57, 10.03, 25.79]], "relaxed_positions_A": [[-2.39, 3.82, 7.41], [-0.03, 9.23, 7.11], [-0.03, 13.6, 7.11], [-0.22, 1.94, 7.17], [-0.24, 5.66, 7.17], [5.69, 7.64, 7.61], [1.66, 7.45, 7.62], [-1.93, 7.58, 7.61], [-5.95, 7.76, 7.62], [-3.82, 5.8, 7.42], [3.81, 9.44, 7.42], [3.69, 5.95, 7.4], [-3.92, 9.28, 7.4], [0.02, 11.42, 8.46], [0.21, 3.8, 8.73], [1.99, 7.58, 10.12], [-2.05, 7.59, 10.14], [-5.62, 7.64, 10.12], [5.56, 7.64, 10.14], [3.74, 9.52, 10.02], [3.86, 5.69, 9.99], [-3.75, 9.53, 10.0], [-3.88, 5.71, 10.03], [-1.95, 11.42, 10.05], [1.97, 11.42, 10.1], [-1.99, 3.81, 10.02], [2.09, 3.81, 10.16], [-0.02, 7.62, 11.46], [7.59, 7.61, 11.46], [-3.81, 5.61, 12.67], [-3.81, 9.62, 12.67], [3.81, 5.61, 12.67], [3.81, 9.62, 12.67], [1.9, 3.81, 12.74], [-1.9, 3.81, 12.74], [1.9, 11.42, 12.74], [-1.9, 11.42, 12.74], [0.0, 9.62, 12.81], [0.0, 5.61, 12.81], [0.0, 2.01, 12.81], [0.0, 13.22, 12.81], [-3.81, 7.61, 14.09], [3.81, 7.61, 14.09], [-1.8, 3.81, 15.36], [1.8, 11.42, 15.36], [-1.8, 11.42, 15.36], [1.8, 3.81, 15.36], [0.0, 5.71, 15.43], [0.0, 1.9, 15.43], [0.0, 13.32, 15.43], [0.0, 9.51, 15.43], [-5.81, 7.61, 15.5], [-1.8, 7.61, 15.5], [1.8, 7.61, 15.5], [5.81, 7.61, 15.5], [3.81, 11.42, 16.78], [3.81, 3.81, 16.78], [0.0, 9.41, 18.05], [0.0, 13.42, 18.05], [0.0, 1.8, 18.05], [0.0, 5.81, 18.05], [5.71, 7.61, 18.12], [1.9, 7.61, 18.12], [-1.9, 7.61, 18.12], [-5.71, 7.61, 18.12], [-3.81, 5.81, 18.19], [3.81, 9.41, 18.19], [3.81, 5.81, 18.19], [-3.81, 9.41, 18.19], [-0.05, 11.41, 19.45], [0.07, 3.81, 19.48], [1.91, 7.52, 20.72], [-1.97, 7.61, 20.74], [-5.52, 7.81, 20.96], [5.67, 7.56, 20.74], [3.81, 9.45, 20.89], [3.78, 5.76, 20.81], [-3.62, 9.62, 20.73], [-3.82, 5.64, 20.77], [-1.97, 11.5, 21.06], [1.51, 12.03, 21.16], [-1.89, 3.87, 20.94], [2.06, 3.81, 20.96], [-0.01, 7.56, 22.17], [0.12, 14.15, 21.85], [-3.08, 5.87, 23.85], [-3.14, 9.43, 23.85], [3.22, 5.67, 23.89], [4.58, 8.36, 23.92], [1.52, 3.32, 23.34], [-1.42, 3.28, 23.3], [2.76, 10.61, 23.25], [-1.47, 12.22, 23.47], [0.19, 9.33, 23.9], [0.03, 5.84, 23.9], [0.04, 0.64, 23.93], [1.46, 13.31, 24.02], [-4.78, 7.68, 23.3], [0.0, 4.12, 37.69], [0.0, 2.42, 35.44], [1.52, 3.26, 34.16], [0.0, 4.09, 32.86], [0.0, 2.37, 30.6], [-0.01, 4.11, 28.34], [1.51, 3.28, 27.05], [0.0, 2.45, 25.74], [-1.52, 6.66, 37.69], [-1.52, 4.96, 35.44], [0.0, 5.79, 34.16], [-1.52, 6.63, 32.86], [-1.52, 4.91, 30.6], [-1.52, 6.64, 28.31], [0.0, 5.8, 27.02], [-1.52, 5.0, 25.71], [-3.04, 9.2, 37.69], [-3.04, 7.5, 35.44], [-1.52, 8.33, 34.16], [-3.04, 9.16, 32.86], [-3.04, 7.45, 30.6], [-3.03, 9.17, 28.35], [-1.52, 8.34, 27.01], [-3.08, 7.55, 25.76], [-1.52, 1.59, 37.69], [6.09, 7.5, 35.44], [0.0, 0.72, 34.16], [-1.52, 1.55, 32.86], [6.09, 7.45, 30.6], [-1.52, 1.57, 28.33], [-0.02, 0.75, 27.07], [6.1, 7.53, 25.71], [-3.04, 4.12, 37.69], [4.57, 10.03, 35.44], [-1.52, 3.26, 34.16], [-3.04, 4.09, 32.86], [4.57, 9.99, 30.6], [-3.03, 4.11, 28.35], [-1.51, 3.28, 27.02], [4.58, 10.05, 25.76], [-4.57, 6.66, 37.69], [-4.57, 4.96, 35.44], [-3.04, 5.79, 34.16], [-4.56, 6.63, 32.86], [-4.56, 4.91, 30.6], [-4.54, 6.62, 28.33], [-3.04, 5.8, 27.02], [-4.56, 4.95, 25.7], [1.52, 1.59, 37.69], [-6.09, 7.5, 35.44], [-4.56, 8.33, 34.16], [1.53, 1.55, 32.86], [-6.09, 7.45, 30.6], [1.52, 1.57, 28.35], [-4.57, 8.34, 27.08], [-6.14, 7.48, 25.8], [4.57, 6.66, 37.69], [4.57, 4.96, 35.44], [-1.52, 13.4, 34.16], [4.57, 6.63, 32.86], [4.57, 4.91, 30.6], [4.56, 6.64, 28.36], [-1.53, 13.43, 27.08], [4.56, 4.99, 25.88], [3.04, 9.2, 37.69], [3.05, 7.5, 35.44], [4.57, 8.33, 34.16], [3.05, 9.16, 32.86], [3.05, 7.45, 30.6], [3.05, 9.17, 28.34], [4.58, 8.34, 27.05], [3.11, 7.51, 25.7], [1.52, 11.73, 37.69], [1.52, 10.03, 35.44], [3.05, 10.87, 34.16], [1.53, 11.7, 32.86], [1.52, 9.99, 30.6], [1.54, 11.7, 28.37], [3.07, 10.89, 27.06], [1.55, 10.02, 25.87], [0.0, 14.27, 37.69], [0.0, 12.57, 35.44], [1.52, 13.4, 34.16], [0.0, 14.24, 32.86], [0.0, 12.52, 30.6], [0.0, 14.25, 28.36], [1.54, 13.4, 27.09], [-0.01, 12.6, 25.87], [1.52, 6.66, 37.69], [1.52, 4.96, 35.44], [3.05, 5.79, 34.16], [1.53, 6.63, 32.86], [1.52, 4.91, 30.6], [1.5, 6.62, 28.33], [3.04, 5.82, 27.07], [1.57, 4.99, 25.71], [0.0, 9.2, 37.69], [0.0, 7.5, 35.44], [1.52, 8.33, 34.16], [0.0, 9.16, 32.86], [0.0, 7.45, 30.6], [-0.01, 9.17, 28.35], [1.54, 8.33, 27.06], [0.04, 7.54, 25.77], [-1.52, 11.73, 37.69], [-1.52, 10.03, 35.44], [0.0, 10.87, 34.16], [-1.52, 11.7, 32.86], [-1.52, 9.99, 30.6], [-1.52, 11.68, 28.34], [0.01, 10.87, 27.06], [-1.51, 10.03, 25.65], [3.04, 4.12, 37.69], [-4.57, 10.03, 35.44], [-3.04, 10.87, 34.16], [3.05, 4.09, 32.86], [-4.56, 9.99, 30.6], [3.04, 4.09, 28.36], [-3.05, 10.87, 27.05], [-4.59, 10.01, 25.83]], "largest_force_eV_per_A": 0.066}, "notes_on_the_results": {"warnings": ["MgIn₂S₄'s bare levels, and so the dipole, are those of its partly filled plane, and may be far from a real surface's. So may the line-up, where the crystals hardly bond.", "The Fermi level has reached r²SCAN's own conduction band, whose carriers hold it back, so the barriers are less sure. The edges are read just behind the relaxed atoms.", "A negative barrier's size isn't reliable, since the edges were corrected after the charge had settled, and the k-mesh misses the band's extremum. It means that there is little or no barrier, and that the other is about the gap.", "The joined cell has rearranged, moving an atom of Mg in MgIn₂S₄ by 1.8 Å, and another search could end elsewhere.", "The crystals have begun to react or mix, and the values include that. These atoms have lost at least half of their shortest bonds to their own crystal, and are bonded to the other: 1 S of MgIn₂S₄ (from In to Ta).", "Alone, the slab of MgIn₂S₄ has rearranged, moving an atom of Mg by 2.0 Å, much as in the joined cell. Its bare levels are that slab's, and the work is measured against it.", "The comparison with measurements was made on an earlier build than this pair's runs, and wasn't repeated on theirs."]}, "run_times": ["structure search with the learned potential PET-MAD and D3 (218 atoms): 563 s on 16 vCPUs (AMD EPYC).", "r²SCAN+rVV10 potentials and edges of a bulk crystal in our DFT code (14 atoms): 9 s on 16 vCPUs (AMD EPYC).", "HSE06 band edges of a bulk crystal in our DFT code (14 atoms): 21 s on 16 vCPUs (Intel Xeon).", "r²SCAN+rVV10 relaxation of a slab in our DFT code, 5 runs (98 to 218 atoms): 119 to 1,920 s each on 16 vCPUs (Intel Xeon).", "r²SCAN+rVV10 single point of a slab in our DFT code, 2 runs (218 atoms): 463 to 817 s each on 60 vCPUs (Intel Xeon).", "r²SCAN+rVV10 single point of a slab in our DFT code, 3 runs (98 to 120 atoms): 183 to 328 s each on 16 vCPUs (Intel Xeon).", "structure search with the learned potential PET-MAD and D3 (218 atoms): 508 s on 16 vCPUs (AMD EPYC).", "r²SCAN+rVV10 single point of a slab in our DFT code, 2 runs (218 atoms): 293 to 1,118 s each on 32 vCPUs (AMD EPYC, Intel Xeon).", "r²SCAN+rVV10 single point of a slab in our DFT code, 3 runs (98 to 120 atoms): 58 to 252 s each on 16 vCPUs (AMD EPYC, Intel Xeon).", "potentials and band edges of a bulk crystal in our DFT code, in r²SCAN+rVV10 (14 atoms): 11 s on 16 vCPUs (Intel Xeon).", "r²SCAN+rVV10 relaxation of a slab in our DFT code (218 atoms): 1,271 s on 16 vCPUs (Intel Xeon).", "r²SCAN+rVV10 relaxation of a slab in our DFT code (98 atoms): 95 s on 8 vCPUs (Intel Xeon).", "energies of bare slabs, with their faces cut and relaxed, in the learned potential PET-MAD with D3 (98 atoms): 62 s on 4 vCPUs (Intel Xeon).", "HSE06 band edges of MgIn₂S₄, at listed points and over the zone, in our DFT code (14 atoms): 29 s on 16 vCPUs (Intel Xeon)."]}